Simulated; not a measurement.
{"formula": "NaTlW2O8", "space_group": "P2/c", "property": "orbital make-up of the electronic states", "method": {"name": "r²SCAN, with Löwdin's projections of the states", "program": "our DFT code", "known_error": "In our tests on 61 crystals, our DFT code and VASP agreed within 0.05 eV on a centre and 1 point on a share nine times in ten, but another choice of orbitals often changes a share by 10 to 60% of itself, and typically moves a centre by 0.1 eV, or by 0.3 for an early metal's d and 0.7 for a metal's p."}, "notes": ["Our DFT code projects the states on free atoms' orbitals, made orthogonal by Löwdin's method, and our own script averages over energy, so counts and shares are approximate.", "A shell's centre is the mean energy of the middle 80% of its filled states, over all its element's atoms, and its marks are the means around their 10% and 90% points. Its count includes its share of the bonds, so a formally empty shell has one too.", "What a shell has below the lowest energy that is counted, as in the 2s bands of N, O and F, is left out, so its count can be short.", "Energies are from the valence-band top, and states are counted down to −12 eV, or −17 for Tl 6s. A shell may have gaps between its marks, so its centre is a mean and needn't be a level. Weight in a distant band can pull a mark far out, and the centre too.", "The shares of the highest filled and the lowest empty state are means over any states that are degenerate with them. Those within 0.3 eV can differ, since a flatter band nearby can outweigh that state.", "The rest of the states lies in shells that aren't named, such as most elements' outer s, or in no orbital, as between the atoms. Most metals' empty p shells aren't projected on, so their neighbours' counts and shares take in part of that weight.", "These states are calculated without spin–orbit coupling, which would split Tl 6p and W 5d.", "The remaining notes are on the crystal's structure and ground state.", "The gap in r²SCAN is typically 20 to 30% too narrow, by our tests."], "structure": {"cell": {"a": 10.223, "b": 5.893, "c": 5.072, "beta": 91.35}, "sites": [["Na", "2e", 0, 0.1794, 0.25], ["Tl", "2f", 0.5, 0.2055, 0.25], ["W", "4g", 0.2494, 0.3212, 0.7603], ["O", "4g", 0.1367, 0.134, 0.6229], ["O", "4g", 0.1631, 0.4047, 0.0652], ["O", "4g", 0.3617, 0.4048, 0.4661], ["O", "4g", 0.3754, 0.124, 0.8917]], "relaxed_in": "r²SCAN", "starting_structure": "a guess, made by putting other elements into another crystal's structure, and relaxing or resizing it with learned potentials"}, "values": {"filled_shells": {"Tl 6s": {"electrons_per_atom": 0.7, "centre_eV": -5.3, "lower_mark_eV": -6.2, "upper_mark_eV": -2.1}, "Tl 6p": {"electrons_per_atom": 0.7, "centre_eV": -3.35, "lower_mark_eV": -5.3, "upper_mark_eV": -1.0}, "W 5d": {"electrons_per_atom": 3.1, "centre_eV": -3.8, "lower_mark_eV": -5.3, "upper_mark_eV": -2.0}, "O 2p": {"electrons_per_atom": 4.8, "centre_eV": -2.18, "lower_mark_eV": -4.8, "upper_mark_eV": -0.4}}, "shares_within_0.3_eV_of_the_valence_band_top_percent": {"O 2p": 96, "the rest": 3}, "shares_within_0.3_eV_of_the_conduction_band_bottom_percent": {"Tl 6s": 35, "W 5d": 29, "O 2p": 27, "Tl 6p": 1, "the rest": 9}, "shares_of_the_highest_filled_state_percent": {"O 2p": 97, "the rest": 3}, "shares_of_the_lowest_empty_state_percent": {"Tl 6s": 35, "W 5d": 28, "O 2p": 27, "Tl 6p": 1, "the rest": 9}}, "ground_state": {"method": "r²SCAN", "program": "our DFT code", "energy_above_hull_meV_per_atom": 0, "magnetic_order": "none"}, "run_times": {"this_property": ["Our DFT code, r²SCAN single point with density of states (24 atoms, 75 k-points, 660-point k-mesh for the density of states): 58 s on 16 vCPUs (Intel Xeon)."]}}